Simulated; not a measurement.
{"material": "F-43m BeTe(100) on P4₂/mnm MgF₂(100)", "family": "junctions of semiconductors and insulators", "design": {"substrate": "MgF2", "film": "BeTe", "fit": 1}, "method": "One abrupt interface between two stoichiometric slabs in vacuum, at 0 K, with the film strained to the substrate. Indices are on the axes of each space group's standard setting. Each crystal was relaxed beforehand in r²SCAN+rVV10 in VASP. The learned potential PET-MAD ranked its faces and endings, and with D3 chose the arrangement, and but for magnetic metals and some other magnets set the film's thinning and inner displacements and each slab's far face, which DFT holds as they are. r²SCAN+rVV10 in our DFT code (PAW, 480 eV, dipole correction) relaxed up to 6 Å on each side of the interface, and the same atoms of each slab alone, for up to three pairs of endings. The values are those of the pair with the highest work of separation less the cost of its two cuts, which is the potential's less what the bare slabs gain in DFT. Band edges are those of the unstrained bulk crystals in HSE06, plus any spin–orbit shift from r²SCAN in VASP, lined up by the atoms' potentials in each slab's middle, and followed to the interface along any field there.", "check_against_measurements": {"summary": "The valence offsets were compared with published measurements on 103 pairs, whatever face was measured, and the conduction offsets on 40, many of them derived from measured gaps. They were 0.91 and 0.93 eV off (root mean square). Half of the valence offsets were within 0.38 eV, but 19 missed by over 1 eV, and the worst by 3.9 eV. Sorted afterwards, those with a face that is said to be made neutral by a partly filled plane, or with a warning of a field, did no better than predicting no change, and those with a gap of over 6 eV were about 1.2 eV off. The work and the dipole are unchecked. About a fifth of the library was added after this comparison: most of its magnets, ordered alloys and semimetals, every crystal of over 24 atoms, and those with Pr, Nd or a noble gas.", "properties": {"valence offset": {"bar": "missed, with a mean error in a change of 0.92 eV, against a bar of 0.35 and 1.76 for predicting no change", "least_change_taken_as_resolved": "0.95 eV"}, "conduction offset": {"bar": "missed, with a mean error in a change of 0.70 eV, against a bar of 0.35 and 1.42 for predicting no change", "least_change_taken_as_resolved": "0.95 eV"}}}, "known_limit": "Our DFT code often warns that a k-mesh, which is shifted off Γ, lacks the crystal's symmetry. For 107 bulk crystals with that warning, the HSE06 gaps were within 0.1 eV of VASP's. Its effect on the slabs is untested.", "warnings": ["Nothing tests how far the two crystals would react in time, or whether this interface could be grown. Other faces, endings or oxygen contents can give very different values."], "caution": "Some of these results are doubtful; see the notes after them.", "substrate": {"formula": "MgF2", "space_group": "P4_2/mnm", "lattice_lengths_A": [4.586, 4.586, 3.027], "face": "(100)", "cells_in_the_ending": 1, "outer_planes_before_relaxing": "F, Mg at 0.9 Å, F at 1.8 Å, F at 2.3 Å", "on_the_relaxed_bare_face": "each element's outermost atom lies at a depth of 0.0 Å for F and 1.0 Å for Mg", "hse06_gap_eV": 9.63, "r2scan_rvv10_gap_without_spin_orbit_coupling_eV": 8.14, "spin_orbit_coupling_included": false, "bare_ionisation_energy_eV": 11.62, "bare_electron_affinity_eV": 1.99}, "film": {"formula": "BeTe", "space_group": "F-43m", "lattice_lengths_A": [5.645, 5.645, 5.645], "face": "(100)", "cells_in_the_ending": 2, "outer_planes_before_relaxing": "Be, Te₂ at 1.4 Å, Be₂ at 2.8 Å", "on_the_relaxed_bare_face": "each element's outermost atom lies at a depth of 0.0 Å for Be and 0.0 Å for Te", "note": "The lattice lengths are the unstrained crystal's, and the bare levels the strained film's.", "hse06_gap_eV": 2.38, "r2scan_rvv10_gap_without_spin_orbit_coupling_eV": 2.3, "spin_orbit_coupling_included": true, "bare_ionisation_energy_eV": 5.32, "bare_electron_affinity_eV": 2.93}, "fit": "6 cells of BeTe(100) on 7 of MgF₂(100), with [010] along [01-1], in 97.2 Å² and 252 atoms; the film is strained by +5.0% and −3.2% in the plane and −0.4% along its normal", "values": {"valence_offset_eV": 7.25, "conduction_offset_eV": 0.0, "work_of_separation_J_per_m2": 0.45, "shortest_distance_across_A": 1.56, "interface_dipole_eV": 0.95, "alignment": "between types I and II, as the two conduction edges are nearly level"}, "standard_errors": {}, "definitions": {"valence_offset_eV": "The film's valence edge less the substrate's.", "conduction_offset_eV": "The film's conduction edge less the substrate's.", "work_of_separation_J_per_m2": "The energy to part the interface into two relaxed slabs, with the film still strained.", "shortest_distance_across_A": "The shortest distance between an atom of the substrate and one of the film.", "interface_dipole_eV": "How far joining raises the film's levels against the substrate's, from where a common vacuum level puts them."}, "search": ["the learned potential PET-MAD, with D3's dispersion, relaxed 32 placings of 2 pairs of endings, and has a work of separation of 0.52 J/m² for this one", "MgF₂ ends, before relaxing and in one cell of its face, in F, Mg at 0.9 Å, F at 1.8 Å, F at 2.3 Å", "BeTe(100) is made neutral by a partly filled outer plane, and ends, before relaxing and in 2 cells of its face, in Be, Te₂ at 1.4 Å, Be₂ at 2.8 Å"], "other_endings": ["in the same DFT with BeTe ending in Te, Be₂ at 1.4 Å, Te₂ at 2.8 Å, which ranks 0.42 J/m² behind: valence offset +5.13 eV, conduction offset −2.11 eV, dipole −0.04 eV and work of separation 0.10 J/m², with a bare ionisation energy of 6.44 eV for BeTe and Te–F nearest across (its joined cell's furthest atom, of Be, moved 0.60 Å; less sure, for a field in a slab)"], "bonding": "shortest distance across 1.56 Å (Be–F, the film's atom first); contacts within 1.17 times their covalent radii and 0.7 Å of both atoms' shortest: Be–F 3.1 per nm² at 1.56–1.57 Å, Te–Mg 2.1 per nm² at 3.06–3.11 Å", "structure": {"cell_A": [[3.027, 4.586, 0.0], [-15.133, 9.173, 0.0], [0.0, 0.0, 51.2]], "symbols": "F Mg F F Mg F F Mg F F Mg F F Mg F F Mg F F Mg F F Mg F F Mg F F Mg F F Mg F F Mg F F Mg F F Mg F F Mg F F Mg F F Mg F F Mg F F Mg F F Mg F F Mg F F Mg F F Mg F F Mg F F Mg F F Mg F F Mg F F Mg F F Mg F F Mg F F Mg F F Mg F F Mg F F Mg F F Mg F F Mg F F Mg F F Mg F F Mg F F Mg F F Mg F F Mg F F Mg F F Mg F F Mg F F Mg F F Mg F F Mg F F Mg F F Mg F F Mg F F Mg F F Mg F F Mg F F Mg F F Mg F Be Te Te Be Be Te Te Be Be Te Te Be Be Te Te Be Be Te Te Be Be Te Te Be Be Te Te Be Be Te Te Be Be Te Te Be Be Te Te Be Be Te Te Be Be Te Te Be Be Te Te Be Be Te Te Be Be Te Te Be Be Te Te Be Be Te Te Be Be Te Te Be Be Te Te Be Be Te Te Be Be Te Te Be", "substrate_atoms": 168, "positions_from_the_learned_potential_A": [[-12.11, 10.81, 6.89], [-10.59, 11.41, 7.87], [-12.11, 12.48, 8.72], [-10.59, 10.13, 9.33], [-12.11, 9.18, 10.21], [-10.59, 12.83, 11.1], [-12.11, 10.55, 11.62], [-10.59, 11.47, 12.52], [-12.11, 12.37, 13.42], [-10.59, 10.08, 13.91], [-12.11, 9.17, 14.81], [-13.62, 8.27, 15.72], [-12.11, 10.56, 16.2], [-10.59, 11.47, 17.1], [-12.11, 12.37, 18.01], [-10.59, 10.08, 18.49], [-12.11, 9.17, 19.4], [-10.61, 12.84, 20.31], [-12.12, 10.5, 20.89], [-10.61, 11.48, 21.71], [-12.15, 12.39, 22.63], [-10.6, 10.17, 23.24], [-12.1, 9.08, 23.9], [-10.41, 12.61, 24.68], [-9.08, 10.81, 6.89], [-10.59, 6.82, 7.87], [-12.11, 7.89, 8.72], [-7.57, 10.13, 9.33], [-9.08, 9.18, 10.21], [-10.59, 8.25, 11.1], [-9.08, 10.55, 11.62], [-10.59, 6.88, 12.52], [-12.11, 7.78, 13.42], [-7.57, 10.08, 13.91], [-9.08, 9.17, 14.81], [-10.59, 8.27, 15.72], [-9.08, 10.56, 16.2], [-10.59, 6.88, 17.1], [-12.11, 7.78, 18.01], [-7.57, 10.08, 18.49], [-9.08, 9.17, 19.4], [-10.59, 8.24, 20.27], [-9.1, 10.49, 20.87], [-10.56, 6.86, 21.64], [-12.05, 7.83, 22.47], [-7.48, 10.25, 23.22], [-9.01, 9.23, 23.89], [-10.54, 8.29, 24.94], [-6.05, 6.22, 6.89], [-4.54, 6.82, 7.87], [-6.05, 7.89, 8.72], [-4.54, 5.54, 9.33], [-6.05, 4.59, 10.21], [-4.54, 8.25, 11.1], [-6.05, 5.96, 11.62], [-4.54, 6.88, 12.52], [-6.05, 7.78, 13.42], [-4.54, 5.49, 13.91], [-6.05, 4.59, 14.81], [-4.54, 8.27, 15.72], [-6.05, 5.97, 16.2], [-4.54, 6.88, 17.1], [-6.05, 7.78, 18.01], [-4.54, 5.49, 18.49], [-6.05, 4.59, 19.4], [-4.53, 8.29, 20.32], [-6.08, 5.99, 20.82], [-4.54, 6.92, 21.64], [-6.01, 7.79, 22.7], [-4.51, 5.38, 22.82], [-6.1, 4.75, 23.76], [-4.31, 8.52, 24.88], [-9.08, 6.22, 6.89], [-7.57, 6.82, 7.87], [-9.08, 7.89, 8.72], [-7.57, 5.54, 9.33], [-6.05, 9.18, 10.21], [-7.57, 8.25, 11.1], [-9.08, 5.96, 11.62], [-7.57, 6.88, 12.52], [-9.08, 7.78, 13.42], [-7.57, 5.49, 13.91], [-6.05, 9.17, 14.81], [-7.57, 8.27, 15.72], [-9.08, 5.97, 16.2], [-7.57, 6.88, 17.1], [-9.08, 7.78, 18.01], [-7.57, 5.49, 18.49], [-6.05, 9.17, 19.4], [-7.55, 8.3, 20.33], [-9.05, 5.96, 20.81], [-7.57, 6.95, 21.7], [-9.1, 7.9, 22.52], [-7.67, 5.69, 23.18], [-6.02, 9.13, 24.25], [-7.67, 8.45, 24.96], [-3.03, 6.22, 6.89], [-1.51, 6.82, 7.87], [-3.03, 7.89, 8.72], [-1.51, 5.54, 9.33], [-3.03, 4.59, 10.21], [-4.54, 3.66, 11.1], [-3.03, 5.96, 11.62], [-1.51, 6.88, 12.52], [-3.03, 7.78, 13.42], [-1.51, 5.49, 13.91], [-3.03, 4.59, 14.81], [-4.54, 3.68, 15.72], [-3.03, 5.97, 16.2], [-1.51, 6.88, 17.1], [-3.03, 7.78, 18.01], [-1.51, 5.49, 18.49], [-3.03, 4.59, 19.4], [-4.54, 3.68, 20.33], [-3.0, 5.98, 20.79], [-1.5, 6.85, 21.68], [-3.01, 7.77, 22.62], [-1.49, 5.63, 23.28], [-3.05, 4.62, 23.9], [-4.62, 5.17, 25.11], [-0.0, 1.64, 6.89], [-13.62, 11.41, 7.87], [-0.0, 3.31, 8.72], [-13.62, 10.13, 9.33], [-0.0, 0.0, 10.21], [1.51, 3.66, 11.1], [0.0, 1.37, 11.62], [-13.62, 11.47, 12.52], [0.0, 3.2, 13.42], [-13.62, 10.08, 13.91], [0.0, 0.0, 14.81], [1.51, 3.68, 15.72], [0.0, 1.39, 16.2], [-13.62, 11.47, 17.1], [0.0, 3.2, 18.01], [-13.62, 10.08, 18.49], [0.0, 0.0, 19.4], [1.5, 3.65, 20.33], [-0.02, 1.31, 20.92], [1.49, 2.28, 21.75], [-0.02, 3.2, 22.71], [-13.64, 10.14, 23.3], [-12.02, 13.53, 24.23], [1.49, 3.19, 25.11], [-0.0, 6.22, 6.89], [-1.51, 2.24, 7.87], [-3.03, 3.31, 8.72], [-1.51, 0.95, 9.33], [-0.0, 4.59, 10.21], [-1.51, 3.66, 11.1], [0.0, 5.96, 11.62], [-1.51, 2.29, 12.52], [-3.03, 3.2, 13.42], [1.51, 5.49, 13.91], [0.0, 4.59, 14.81], [-1.51, 3.68, 15.72], [0.0, 5.97, 16.2], [-1.51, 2.29, 17.1], [-3.03, 3.2, 18.01], [1.51, 5.49, 18.49], [0.0, 4.59, 19.4], [-1.52, 3.66, 20.37], [0.03, 5.9, 20.9], [-1.51, 2.24, 21.81], [-3.06, 3.18, 22.62], [1.52, 5.41, 23.56], [-0.09, 4.46, 24.23], [-1.74, 3.65, 24.81], [-12.37, 9.97, 44.13], [-14.55, 9.54, 44.31], [-0.09, 4.27, 44.31], [-10.85, 12.25, 42.83], [0.25, 2.32, 42.82], [-12.86, 11.87, 41.41], [-1.77, 1.95, 41.41], [-12.36, 9.96, 39.99], [1.76, 4.61, 39.99], [-14.38, 9.58, 38.6], [-0.26, 4.23, 38.6], [-0.76, 6.14, 37.18], [0.25, 2.32, 37.18], [-12.87, 11.88, 35.79], [-1.77, 1.94, 35.79], [-12.36, 9.96, 34.37], [1.76, 4.61, 34.37], [-14.38, 9.58, 32.98], [-0.26, 4.23, 32.98], [-0.75, 6.15, 31.56], [0.3, 2.34, 31.54], [-12.84, 11.91, 30.1], [-1.72, 1.98, 30.21], [-2.29, 3.87, 28.78], [1.78, 4.74, 28.72], [-14.4, 9.69, 27.21], [-0.25, 4.52, 27.37], [0.85, 2.73, 26.43], [-7.32, 6.91, 44.13], [-9.5, 6.48, 44.31], [-10.18, 10.38, 44.31], [-5.81, 9.2, 42.83], [-9.84, 8.44, 42.82], [-7.82, 8.81, 41.41], [-11.86, 8.06, 41.41], [-7.32, 6.91, 39.99], [-8.33, 10.73, 39.99], [-9.34, 6.53, 38.6], [-10.35, 10.35, 38.6], [-10.85, 12.26, 37.18], [-9.84, 8.44, 37.18], [-7.82, 8.82, 35.79], [-11.86, 8.05, 35.79], [-7.32, 6.91, 34.37], [-8.33, 10.73, 34.37], [-9.34, 6.53, 32.98], [-10.35, 10.35, 32.98], [-10.84, 12.26, 31.52], [-9.86, 8.44, 31.54], [-7.86, 8.8, 30.18], [-11.86, 8.05, 30.12], [-12.3, 9.98, 28.65], [-8.3, 10.67, 28.68], [-9.3, 6.32, 27.26], [-10.32, 10.47, 27.28], [-10.09, 8.32, 26.44], [-2.28, 3.85, 44.13], [-4.46, 3.43, 44.31], [-5.14, 7.33, 44.31], [-0.76, 6.14, 42.83], [-4.8, 5.38, 42.82], [-2.77, 5.75, 41.41], [-6.82, 5.01, 41.41], [-2.28, 3.85, 39.99], [-3.28, 7.67, 39.99], [-4.29, 3.47, 38.6], [-5.3, 7.29, 38.6], [-5.81, 9.2, 37.18], [-4.8, 5.38, 37.18], [-2.78, 5.76, 35.79], [-6.82, 5.0, 35.79], [-2.28, 3.85, 34.37], [-3.28, 7.67, 34.37], [-4.29, 3.47, 32.98], [-5.3, 7.29, 32.98], [-5.84, 9.19, 31.56], [-4.82, 5.37, 31.57], [-2.78, 5.74, 30.25], [-6.85, 4.98, 30.25], [-7.37, 6.85, 28.78], [-3.34, 7.65, 28.85], [-4.3, 3.27, 27.54], [-5.38, 7.34, 27.51], [-4.78, 5.31, 26.66]], "relaxed_positions_A": [[-12.11, 10.81, 6.89], [-10.59, 11.41, 7.87], [-12.11, 12.48, 8.72], [-10.59, 10.13, 9.33], [-12.11, 9.18, 10.21], [-10.59, 12.83, 11.1], [-12.11, 10.55, 11.62], [-10.59, 11.47, 12.52], [-12.11, 12.37, 13.42], [-10.59, 10.08, 13.91], [-12.11, 9.17, 14.81], [-13.62, 8.27, 15.72], [-12.11, 10.56, 16.2], [-10.59, 11.47, 17.1], [-12.11, 12.37, 18.01], [-10.59, 10.08, 18.49], [-12.11, 9.17, 19.4], [-10.61, 12.83, 20.28], [-12.12, 10.52, 20.86], [-10.61, 11.5, 21.73], [-12.16, 12.41, 22.6], [-10.61, 10.15, 23.19], [-12.11, 9.08, 23.93], [-10.43, 12.55, 24.59], [-9.08, 10.81, 6.89], [-10.59, 6.82, 7.87], [-12.11, 7.89, 8.72], [-7.57, 10.13, 9.33], [-9.08, 9.18, 10.21], [-10.59, 8.25, 11.1], [-9.08, 10.55, 11.62], [-10.59, 6.88, 12.52], [-12.11, 7.78, 13.42], [-7.57, 10.08, 13.91], [-9.08, 9.17, 14.81], [-10.59, 8.27, 15.72], [-9.08, 10.56, 16.2], [-10.59, 6.88, 17.1], [-12.11, 7.78, 18.01], [-7.57, 10.08, 18.49], [-9.08, 9.17, 19.4], [-10.59, 8.22, 20.23], [-9.1, 10.5, 20.85], [-10.56, 6.87, 21.65], [-12.04, 7.87, 22.44], [-7.5, 10.24, 23.21], [-9.03, 9.24, 23.89], [-10.54, 8.25, 24.88], [-6.05, 6.22, 6.89], [-4.54, 6.82, 7.87], [-6.05, 7.89, 8.72], [-4.54, 5.54, 9.33], [-6.05, 4.59, 10.21], [-4.54, 8.25, 11.1], [-6.05, 5.96, 11.62], [-4.54, 6.88, 12.52], [-6.05, 7.78, 13.42], [-4.54, 5.49, 13.91], [-6.05, 4.59, 14.81], [-4.54, 8.27, 15.72], [-6.05, 5.97, 16.2], [-4.54, 6.88, 17.1], [-6.05, 7.78, 18.01], [-4.54, 5.49, 18.49], [-6.05, 4.59, 19.4], [-4.54, 8.29, 20.29], [-6.08, 6.01, 20.79], [-4.54, 6.94, 21.65], [-6.01, 7.81, 22.69], [-4.5, 5.4, 22.8], [-6.09, 4.76, 23.77], [-4.3, 8.51, 24.86], [-9.08, 6.22, 6.89], [-7.57, 6.82, 7.87], [-9.08, 7.89, 8.72], [-7.57, 5.54, 9.33], [-6.05, 9.18, 10.21], [-7.57, 8.25, 11.1], [-9.08, 5.96, 11.62], [-7.57, 6.88, 12.52], [-9.08, 7.78, 13.42], [-7.57, 5.49, 13.91], [-6.05, 9.17, 14.81], [-7.57, 8.27, 15.72], [-9.08, 5.97, 16.2], [-7.57, 6.88, 17.1], [-9.08, 7.78, 18.01], [-7.57, 5.49, 18.49], [-6.05, 9.17, 19.4], [-7.55, 8.29, 20.3], [-9.04, 5.98, 20.79], [-7.57, 6.96, 21.72], [-9.1, 7.93, 22.48], [-7.66, 5.68, 23.16], [-6.03, 9.14, 24.32], [-7.69, 8.4, 24.91], [-3.03, 6.22, 6.89], [-1.51, 6.82, 7.87], [-3.03, 7.89, 8.72], [-1.51, 5.54, 9.33], [-3.03, 4.59, 10.21], [-4.54, 3.66, 11.1], [-3.03, 5.96, 11.62], [-1.51, 6.88, 12.52], [-3.03, 7.78, 13.42], [-1.51, 5.49, 13.91], [-3.03, 4.59, 14.81], [-4.54, 3.68, 15.72], [-3.03, 5.97, 16.2], [-1.51, 6.88, 17.1], [-3.03, 7.78, 18.01], [-1.51, 5.49, 18.49], [-3.03, 4.59, 19.4], [-4.54, 3.67, 20.29], [-3.0, 6.0, 20.76], [-1.5, 6.86, 21.68], [-3.0, 7.8, 22.58], [-1.49, 5.63, 23.26], [-3.03, 4.63, 23.9], [-4.59, 5.14, 25.09], [-0.0, 1.64, 6.89], [-13.62, 11.41, 7.87], [-0.0, 3.31, 8.72], [-13.62, 10.13, 9.33], [-0.0, 0.0, 10.21], [1.51, 3.66, 11.1], [0.0, 1.37, 11.62], [-13.62, 11.47, 12.52], [0.0, 3.2, 13.42], [-13.62, 10.08, 13.91], [0.0, 0.0, 14.81], [1.51, 3.68, 15.72], [0.0, 1.39, 16.2], [-13.62, 11.47, 17.1], [0.0, 3.2, 18.01], [-13.62, 10.08, 18.49], [0.0, 0.0, 19.4], [1.5, 3.63, 20.3], [-0.03, 1.32, 20.9], [1.49, 2.27, 21.76], [-0.01, 3.22, 22.67], [-13.65, 10.13, 23.28], [-12.04, 13.51, 24.23], [1.48, 3.18, 25.03], [-0.0, 6.22, 6.89], [-1.51, 2.24, 7.87], [-3.03, 3.31, 8.72], [-1.51, 0.95, 9.33], [-0.0, 4.59, 10.21], [-1.51, 3.66, 11.1], [0.0, 5.96, 11.62], [-1.51, 2.29, 12.52], [-3.03, 3.2, 13.42], [1.51, 5.49, 13.91], [0.0, 4.59, 14.81], [-1.51, 3.68, 15.72], [0.0, 5.97, 16.2], [-1.51, 2.29, 17.1], [-3.03, 3.2, 18.01], [1.51, 5.49, 18.49], [0.0, 4.59, 19.4], [-1.52, 3.65, 20.35], [0.03, 5.9, 20.88], [-1.51, 2.22, 21.86], [-3.07, 3.21, 22.58], [1.52, 5.41, 23.49], [-0.08, 4.45, 24.23], [-1.72, 3.6, 24.74], [-12.4, 9.9, 44.08], [-14.58, 9.48, 44.25], [-0.12, 4.2, 44.26], [-10.88, 12.19, 42.78], [0.21, 2.26, 42.77], [-12.9, 11.8, 41.36], [-1.8, 1.88, 41.36], [-12.4, 9.9, 39.94], [1.73, 4.55, 39.94], [-14.41, 9.52, 38.55], [-0.29, 4.17, 38.55], [-0.79, 6.08, 37.12], [0.21, 2.25, 37.12], [-12.9, 11.81, 35.74], [-1.8, 1.87, 35.74], [-12.4, 9.9, 34.31], [1.73, 4.55, 34.31], [-14.41, 9.52, 32.93], [-0.29, 4.17, 32.93], [-0.79, 6.08, 31.51], [0.26, 2.28, 31.5], [-12.86, 11.85, 30.05], [-1.75, 1.91, 30.16], [-2.33, 3.78, 28.73], [1.76, 4.68, 28.67], [-14.42, 9.64, 27.13], [-0.28, 4.42, 27.34], [0.84, 2.67, 26.37], [-7.35, 6.84, 44.08], [-9.54, 6.42, 44.25], [-10.21, 10.32, 44.26], [-5.84, 9.13, 42.78], [-9.87, 8.37, 42.77], [-7.85, 8.74, 41.36], [-11.89, 8.0, 41.36], [-7.35, 6.84, 39.94], [-8.36, 10.66, 39.94], [-9.37, 6.46, 38.55], [-10.38, 10.28, 38.55], [-10.88, 12.19, 37.12], [-9.87, 8.37, 37.12], [-7.86, 8.75, 35.74], [-11.89, 7.99, 35.74], [-7.35, 6.84, 34.31], [-8.36, 10.66, 34.31], [-9.37, 6.46, 32.93], [-10.38, 10.28, 32.93], [-10.86, 12.2, 31.47], [-9.89, 8.37, 31.49], [-7.89, 8.73, 30.12], [-11.88, 7.99, 30.06], [-12.32, 9.92, 28.63], [-8.33, 10.61, 28.64], [-9.33, 6.25, 27.2], [-10.36, 10.41, 27.2], [-10.12, 8.25, 26.39], [-2.31, 3.78, 44.08], [-4.49, 3.36, 44.25], [-5.17, 7.26, 44.26], [-0.79, 6.07, 42.78], [-4.83, 5.31, 42.77], [-2.81, 5.68, 41.36], [-6.85, 4.94, 41.36], [-2.31, 3.78, 39.94], [-3.32, 7.6, 39.94], [-4.32, 3.4, 38.55], [-5.33, 7.22, 38.55], [-5.84, 9.13, 37.12], [-4.83, 5.31, 37.12], [-2.81, 5.7, 35.74], [-6.85, 4.93, 35.74], [-2.31, 3.78, 34.31], [-3.32, 7.6, 34.31], [-4.32, 3.4, 32.93], [-5.33, 7.22, 32.93], [-5.87, 9.12, 31.51], [-4.85, 5.3, 31.52], [-2.83, 5.66, 30.18], [-6.88, 4.91, 30.18], [-7.39, 6.78, 28.73], [-3.37, 7.57, 28.8], [-4.35, 3.18, 27.43], [-5.42, 7.29, 27.43], [-4.8, 5.25, 26.63]], "largest_force_eV_per_A": 0.065}, "notes_on_the_results": {"warnings": ["The slab of BeTe carries a field, by which its levels are put 0.15 eV higher at the interface than in its middle. The values are less sure for that.", "BeTe's bare levels, and so the dipole, are those of its partly filled plane, and may be far from a real surface's. So may the line-up, where the crystals hardly bond.", "The joined cell has rearranged, moving an atom of F in MgF₂ by 1.5 Å, and another search could end elsewhere.", "Alone, the slab of BeTe has rearranged, moving an atom of Be by 1.3 Å, much as in the joined cell. Its bare levels are that slab's, and the work is measured against it."]}, "run_times": ["structure search with the learned potential PET-MAD and D3 (252 atoms): 632 s on 16 vCPUs (AMD EPYC).", "r²SCAN+rVV10 potentials and edges of a bulk crystal in our DFT code, 2 runs (2 to 6 atoms): 3 to 4 s each on 16 vCPUs (AMD EPYC).", "HSE06 band edges of a bulk crystal in our DFT code, 2 runs (2 to 6 atoms): 5 to 6 s each on 16 vCPUs (Intel Xeon).", "r²SCAN+rVV10 relaxation of a slab in our DFT code, 5 runs (84 to 252 atoms): 104 to 1,624 s each on 16 vCPUs (AMD EPYC, Intel Xeon).", "r²SCAN+rVV10 single point of a slab in our DFT code, 5 runs (84 to 252 atoms): 46 to 635 s each on 16 vCPUs (AMD EPYC)."]}